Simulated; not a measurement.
{"material": "amorphous Si₈₈La₆Ta₆ oxynitride with 22% N", "family": "silicate, aluminate and oxynitride glasses", "design": {"Al": 0, "Mg": 0, "Sr": 0, "La": 6, "Y": 0, "Sc": 0, "Ta": 6, "Ti": 0, "nitrogen": 22}, "nominal_atomic_percent": {"Si": 31.41, "La": 2.14, "Ta": 2.14, "O": 50.16, "N": 14.15}, "method": "One small cell of this glass, which a learned potential quenched from the melt. r²SCAN in the DFT code relaxed the atoms without spin, in a cell whose volume the potential had set, and HSE06 was run on the result. A gap lies between a cell's highest filled and lowest empty levels at Γ, so tail and defect states count. The formation energy is from the elements' crystals and O₂ and N₂ molecules, with no correction. The quench is many orders of magnitude faster than any real melt's, and the glass has no hydrogen or pores, so a deposited film may be denser or lighter. This composition may crystallise, unmix or lose nitrogen when it is really melted.", "check_against_measurements": "None of these values has been checked against measurements.", "atoms_in_the_cell": {"La": 2, "N": 11, "O": 41, "Si": 26, "Ta": 1}, "shows_crystalline_order": false, "formation_energy_ev_per_atom": -2.483, "r2scan_gap_ev": 4.355, "hse06_gap_ev": 5.31, "relaxation": {"converged": true, "steps": 6, "energy_change_ev": -0.136, "largest_force_left_ev_per_angstrom": 0.051}, "structure_from_the_learned_potential": {"cubic_cell_side_angstrom": 10.424, "positions_angstrom": {"La": [[5.923, 10.124, 9.748], [7.656, 7.154, 8.962]], "N": [[10.136, 0.515, 0.658], [5.552, 10.071, 5.282], [9.299, 6.14, 4.964], [5.079, 2.389, 5.819], [0.393, 8.771, 9.354], [1.487, 7.892, 7.041], [1.309, 7.353, 3.359], [1.518, 1.679, 9.158], [2.126, 2.532, 6.64], [3.916, 1.569, 0.413], [0.138, 0.154, 7.111]], "O": [[2.469, 4.054, 10.285], [8.27, 9.143, 9.972], [10.088, 3.162, 0.267], [3.977, 6.396, 4.153], [3.284, 8.876, 4.211], [5.701, 3.564, 0.587], [7.745, 1.039, 6.437], [6.097, 5.843, 1.789], [7.979, 3.883, 1.856], [3.217, 8.595, 8.983], [4.262, 8.059, 6.555], [3.426, 1.131, 4.346], [5.22, 2.418, 2.894], [2.372, 9.498, 0.78], [2.683, 5.802, 8.258], [7.542, 5.254, 10.055], [5.595, 0.813, 7.854], [9.266, 8.576, 4.199], [0.502, 10.133, 3.21], [10.317, 4.855, 2.319], [3.898, 7.486, 1.956], [0.534, 4.907, 7.236], [5.908, 7.898, 0.153], [6.536, 1.077, 0.97], [4.081, 4.648, 6.449], [1.901, 6.827, 0.06], [9.101, 1.543, 8.809], [6.399, 8.666, 7.752], [7.003, 7.701, 5.507], [4.315, 5.906, 10.31], [2.051, 5.822, 5.524], [3.434, 3.833, 4.133], [9.223, 8.137, 6.93], [0.687, 3.888, 4.759], [9.928, 8.413, 1.544], [3.964, 2.905, 8.488], [4.288, 10.286, 2.415], [9.922, 2.231, 2.694], [2.765, 10.325, 7.142], [1.916, 1.378, 1.982], [9.817, 2.633, 6.585]], "Si": [[9.19, 1.273, 7.186], [3.006, 8.717, 7.351], [3.092, 0.413, 1.412], [4.338, 2.475, 4.243], [1.611, 6.15, 7.106], [2.949, 2.57, 9.734], [10.323, 1.751, 9.897], [6.045, 1.013, 6.341], [3.507, 5.166, 5.042], [0.15, 8.886, 7.591], [5.052, 6.836, 1.004], [6.864, 4.644, 0.946], [4.225, 10.166, 4.093], [1.963, 8.41, 10.044], [9.55, 3.528, 1.769], [3.058, 7.518, 3.357], [5.814, 8.612, 6.238], [8.654, 7.625, 5.375], [0.061, 8.574, 3.09], [0.359, 0.953, 2.193], [0.713, 3.499, 6.325], [1.649, 1.058, 7.494], [2.812, 5.6, 9.867], [3.834, 3.057, 6.887], [5.399, 2.144, 1.275], [9.728, 9.348, 0.195]], "Ta": [[0.34, 5.602, 4.016]]}}, "structure_relaxed_by_dft": {"cubic_cell_side_angstrom": 10.424, "positions_angstrom": {"La": [[6.011, 10.151, 9.782], [7.641, 7.123, 8.966]], "N": [[10.133, 0.502, 0.669], [5.555, 10.081, 5.272], [9.355, 6.154, 4.973], [5.071, 2.381, 5.822], [0.405, 8.786, 9.335], [1.493, 7.892, 7.035], [1.31, 7.343, 3.35], [1.499, 1.69, 9.158], [2.117, 2.539, 6.645], [3.914, 1.584, 0.41], [0.127, 0.165, 7.094]], "O": [[2.466, 4.07, 10.281], [8.292, 9.14, 9.951], [10.06, 3.145, 0.272], [3.962, 6.36, 4.126], [3.318, 8.862, 4.205], [5.672, 3.588, 0.606], [7.732, 1.037, 6.456], [6.085, 5.838, 1.822], [7.95, 3.85, 1.866], [3.238, 8.568, 8.97], [4.29, 8.081, 6.553], [3.414, 1.113, 4.326], [5.207, 2.418, 2.909], [2.375, 9.512, 0.741], [2.668, 5.816, 8.26], [7.525, 5.258, 10.086], [5.561, 0.792, 7.859], [9.249, 8.59, 4.162], [0.51, 10.124, 3.208], [10.271, 4.852, 2.323], [3.903, 7.493, 1.947], [0.519, 4.922, 7.24], [5.927, 7.889, 0.16], [6.552, 1.122, 1.01], [4.098, 4.647, 6.463], [1.906, 6.836, 0.068], [9.089, 1.51, 8.816], [6.451, 8.698, 7.723], [7.024, 7.704, 5.475], [4.324, 5.909, 10.311], [2.058, 5.804, 5.534], [3.416, 3.818, 4.151], [9.237, 8.146, 6.906], [0.675, 3.878, 4.763], [9.941, 8.396, 1.532], [3.955, 2.905, 8.49], [4.292, 10.282, 2.386], [9.926, 2.228, 2.71], [2.754, 10.319, 7.179], [1.914, 1.373, 1.985], [9.798, 2.653, 6.62]], "Si": [[9.17, 1.278, 7.188], [3.022, 8.709, 7.349], [3.094, 0.423, 1.397], [4.321, 2.461, 4.247], [1.601, 6.146, 7.101], [2.94, 2.58, 9.738], [10.304, 1.738, 9.905], [6.026, 1.01, 6.363], [3.505, 5.153, 5.056], [0.157, 8.893, 7.572], [5.075, 6.832, 1.009], [6.843, 4.647, 0.973], [4.244, 10.169, 4.069], [1.978, 8.408, 10.018], [9.524, 3.514, 1.778], [3.06, 7.514, 3.345], [5.851, 8.629, 6.235], [8.67, 7.644, 5.353], [0.066, 8.572, 3.075], [0.357, 0.949, 2.2], [0.698, 3.514, 6.33], [1.631, 1.059, 7.492], [2.819, 5.613, 9.87], [3.837, 3.054, 6.891], [5.393, 2.158, 1.287], [9.733, 9.338, 0.193]], "Ta": [[0.353, 5.593, 3.996]]}}, "run_times": ["a learned potential's quench at 7 K/ps in LAMMPS, 4 melts to a run, 4 runs (398 to 403 atoms): 4,111 to 5,719 s each on 4 vCPUs (AMD EPYC).", "a learned potential's quench of 6 small cells in LAMMPS (79 atoms): 276 s on 4 vCPUs (AMD EPYC).", "r²SCAN relaxation, 6 runs (78 to 81 atoms): 21 to 45 s each on 16 vCPUs (AMD EPYC).", "r²SCAN single point, 6 runs (78 to 81 atoms): 6 to 11 s each on 16 vCPUs (AMD EPYC, Intel Xeon).", "HSE06 single point, 6 runs (78 to 81 atoms): 13 to 24 s each on 16 vCPUs (AMD EPYC)."]}